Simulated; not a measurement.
{"formula": "Fr2GeTe3O12", "space_group": "R-3m", "property": "Bader charges", "method": {"name": "r²SCAN, with Bader's analysis of the density", "program": "our DFT code", "known_error": "In our tests on over 100 crystals, our DFT code's and VASP's mean charges of an element differed by 0.01 e in the median, and by about 0.3 e at most, in perchlorates, where our DFT code's match a calculation with all the electrons."}, "notes": ["A Bader charge is not an oxidation state: in a salt it's usually smaller, and in an alloy it also counts how the atoms share the space.", "Our own script averages the atoms' charges, and gives any maximum of the density on a bond between two like atoms of a non-metal or metalloid to those atoms.", "The values leave out spin–orbit coupling.", "The remaining notes are on the crystal's structure and ground state.", "Nearly all the compounds of Fr from which the hull is built are copies of like elements' compounds, so a missing competing phase is likelier than usual.", "The gap in r²SCAN is typically 20 to 30% too narrow, by our tests."], "values": {"mean_charges_e": {"Fr": 0.93, "Ge": 2.62, "Te": 3.5, "O": -1.25}, "mean_basin_volumes_Å3": {"Fr": 34.4, "Ge": 6.0, "Te": 8.4, "O": 13.1}}, "structure": {"cell": {"a": 7.223, "c": 17.097}, "sites": [["Fr", "6c", 0, 0, 0.372], ["Ge", "3a", 0, 0, 0], ["Te", "9d", 0.5, 0, 0.5], ["O", "18h", 0.127, 0.873, 0.9395], ["O", "18h", 0.1294, 0.8706, 0.1933]], "relaxed_in": "r²SCAN", "starting_structure": "a guess, made by putting other elements into another crystal's structure, with its cell estimated from like compounds, by learned potentials and a fit to DFT's volumes"}, "ground_state": {"method": "r²SCAN", "program": "our DFT code", "energy_above_hull_meV_per_atom": 0, "magnetic_order": "none"}, "run_times": {"this_property": ["Our DFT code, r²SCAN single point with Bader charges (18 atoms, 175 k-points): 34 s on 4 vCPUs (Intel Xeon)."]}}